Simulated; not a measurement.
{"series": "added HF, on β-Si₃N₄(0001) with 6.0 NH₂ and 6.0 NH per nm²", "what_changes": "the coverage", "about": "These values are gathered from the members' own records, and the series may have further members that aren't given here. A pair of members is compared in the methods that have both. The methods disagree on it if two put it in opposite orders, each by more than any stated margin, and it's otherwise too close to tell if one is within that margin. Signs are counted likewise. A percentage is null where the mean size is within the margin. Agreement between methods doesn't show that they're right.", "quantities": [{"quantity": "the mean energy of HF(g) → HF(surface, split or whole), in eV", "methods_and_checks": ["r²SCAN+rVV10, on the lowest structures that a search on learned potentials and DFT's relaxations found. A mean or a change counts from the starting surface. RPBE, rev-vdW-DF2 and HSE06 are single points on the r²SCAN+rVV10 structures and lattice, and of those only rev-vdW-DF2 has dispersion. The cell keeps the untreated lattice, so a modified layer can be strained. Energies have no zero-point, thermal or spin–orbit terms, and none is a barrier. These values haven't been checked against measurements."], "members": [{"member": "0.7 per nm², or 1/3 for each (1×1) cell of the unreconstructed face", "note": "The added atoms lie on the surface, and break none of its back bonds. Still whole: 0 of the 1 HF. Formed, and still on the surface: 1 NH₃.", "r²SCAN+rVV10": -1.43, "RPBE": -1.16, "rev-vdW-DF2": -1.29, "HSE06": -1.23}, {"member": "1.3 per nm², or 2/3 for each (1×1) cell of the unreconstructed face", "note": "The added atoms lie on the surface, and break none of its back bonds. Still whole: 0 of the 2 HF. Formed, and still on the surface: 2 NH₃.", "r²SCAN+rVV10": -1.46, "RPBE": -1.22, "rev-vdW-DF2": -1.33, "HSE06": -1.29}, {"member": "2.7 per nm², or 4/3 for each (1×1) cell of the unreconstructed face", "note": "The added atoms lie on the surface, and break none of its back bonds. Still whole: 0 of the 4 HF. Formed, and still on the surface: 4 NH₃.", "r²SCAN+rVV10": -1.46, "RPBE": -1.21, "rev-vdW-DF2": -1.33, "HSE06": -1.29}, {"member": "4.0 per nm², or 2 for each (1×1) cell of the unreconstructed face", "note": "The added atoms lie on the surface, and break none of its back bonds. Still whole: 0 of the 6 HF. Formed, and still on the surface: 6 NH₃.", "r²SCAN+rVV10": -1.43, "RPBE": -1.19, "rev-vdW-DF2": -1.3, "HSE06": -1.26}, {"member": "5.3 per nm², or 8/3 for each (1×1) cell of the unreconstructed face", "note": "The added atoms lie on the surface, and break none of its back bonds. Still whole: 0 of the 8 HF. Formed, and still on the surface: 4 NH₃ and 2 NH₄⁺.", "r²SCAN+rVV10": -1.38, "RPBE": -1.06, "rev-vdW-DF2": -1.27, "HSE06": -1.18}], "agreement": {"margin": 0.03, "all methods": {"on_each_member's_sign": {"agree": 5, "disagree": 0}, "on_each_pair's_order": {"agree": 2, "disagree": 0, "too_close_to_tell": 8}}, "RPBE against r²SCAN+rVV10": {"on_each_member's_sign": {"agree": 5, "disagree": 0}, "on_each_pair's_order": {"agree": 4, "disagree": 0, "too_close_to_tell": 6}, "mean_difference": 0.264, "mean_absolute_difference_as_percent_of_the_mean_size": 18.4, "mean_absolute_difference_in_changes_between_members_as_percent_of_their_mean_size": 100.0}, "rev-vdW-DF2 against r²SCAN+rVV10": {"on_each_member's_sign": {"agree": 5, "disagree": 0}, "on_each_pair's_order": {"agree": 2, "disagree": 0, "too_close_to_tell": 8}, "mean_difference": 0.128, "mean_absolute_difference_as_percent_of_the_mean_size": 8.9, "mean_absolute_difference_in_changes_between_members_as_percent_of_their_mean_size": 31.6}, "HSE06 against r²SCAN+rVV10": {"on_each_member's_sign": {"agree": 5, "disagree": 0}, "on_each_pair's_order": {"agree": 4, "disagree": 0, "too_close_to_tell": 6}, "mean_difference": 0.182, "mean_absolute_difference_as_percent_of_the_mean_size": 12.7, "mean_absolute_difference_in_changes_between_members_as_percent_of_their_mean_size": 47.4}}}, {"quantity": "the rise of the vacuum level over the slab's inside, in eV", "methods_and_checks": ["r²SCAN+rVV10, on the lowest structures that a search on learned potentials and DFT's relaxations found. A mean or a change counts from the starting surface. RPBE, rev-vdW-DF2 and HSE06 are single points on the r²SCAN+rVV10 structures and lattice, and of those only rev-vdW-DF2 has dispersion. The cell keeps the untreated lattice, so a modified layer can be strained. Energies have no zero-point, thermal or spin–orbit terms, and none is a barrier. These values haven't been checked against measurements."], "members": [{"member": "0.7 per nm², or 1/3 for each (1×1) cell of the unreconstructed face", "r²SCAN+rVV10": 0.15, "RPBE": 0.15, "rev-vdW-DF2": 0.15, "HSE06": 0.16}, {"member": "1.3 per nm², or 2/3 for each (1×1) cell of the unreconstructed face", "r²SCAN+rVV10": 0.2, "RPBE": 0.2, "rev-vdW-DF2": 0.19, "HSE06": 0.22}, {"member": "2.7 per nm², or 4/3 for each (1×1) cell of the unreconstructed face", "r²SCAN+rVV10": 0.39, "RPBE": 0.38, "rev-vdW-DF2": 0.37, "HSE06": 0.42}, {"member": "4.0 per nm², or 2 for each (1×1) cell of the unreconstructed face", "r²SCAN+rVV10": 0.87, "RPBE": 0.85, "rev-vdW-DF2": 0.84, "HSE06": 0.93}, {"member": "5.3 per nm², or 8/3 for each (1×1) cell of the unreconstructed face", "r²SCAN+rVV10": 0.53, "RPBE": 0.5, "rev-vdW-DF2": 0.51, "HSE06": 0.58}], "agreement": {"margin": 0.03, "all methods": {"on_each_member's_sign": {"agree": 5, "disagree": 0}, "on_each_pair's_order": {"agree": 10, "disagree": 0}}, "RPBE against r²SCAN+rVV10": {"on_each_member's_sign": {"agree": 5, "disagree": 0}, "on_each_pair's_order": {"agree": 10, "disagree": 0}, "mean_difference": -0.012, "mean_absolute_difference_as_percent_of_the_mean_size": 2.8, "mean_absolute_difference_in_changes_between_members_as_percent_of_their_mean_size": 4.5}, "rev-vdW-DF2 against r²SCAN+rVV10": {"on_each_member's_sign": {"agree": 5, "disagree": 0}, "on_each_pair's_order": {"agree": 10, "disagree": 0}, "mean_difference": -0.016, "mean_absolute_difference_as_percent_of_the_mean_size": 3.7, "mean_absolute_difference_in_changes_between_members_as_percent_of_their_mean_size": 4.0}, "HSE06 against r²SCAN+rVV10": {"on_each_member's_sign": {"agree": 5, "disagree": 0}, "on_each_pair's_order": {"agree": 10, "disagree": 0}, "mean_difference": 0.034, "mean_absolute_difference_as_percent_of_the_mean_size": 7.9, "mean_absolute_difference_in_changes_between_members_as_percent_of_their_mean_size": 7.3}}}, {"quantity": "the energy to take off NH₃(g), in eV", "methods_and_checks": ["r²SCAN+rVV10. Each value is one local removal from the lowest structure that a search found, with ligands from within 5 Å. What stays behind was only relaxed, so a value is an upper bound, and can jump by several eV between members with the atom that was within reach and how well its hole heals. All the methods share those structures, so their agreement doesn't make such a jump a trend in etching. None has been checked against a measurement. RPBE, rev-vdW-DF2 and HSE06 are single points on the r²SCAN+rVV10 structures and lattice, and of those only rev-vdW-DF2 has dispersion. The cell keeps the untreated lattice, so a modified layer can be strained. Energies have no zero-point, thermal or spin–orbit terms, and none is a barrier."], "members": [{"member": "0.7 per nm², or 1/3 for each (1×1) cell of the unreconstructed face", "note": "Bonds cut: none. It had 3 of its 3 ligands already.", "r²SCAN+rVV10": 0.39, "RPBE": 0.01, "rev-vdW-DF2": 0.34, "HSE06": 0.18}, {"member": "1.3 per nm², or 2/3 for each (1×1) cell of the unreconstructed face", "note": "Bonds cut: none. It had 3 of its 3 ligands already.", "r²SCAN+rVV10": 0.45, "RPBE": 0.06, "rev-vdW-DF2": 0.41, "HSE06": 0.25}, {"member": "2.7 per nm², or 4/3 for each (1×1) cell of the unreconstructed face", "note": "Bonds cut: none. It had 3 of its 3 ligands already.", "r²SCAN+rVV10": 0.47, "RPBE": 0.06, "rev-vdW-DF2": 0.41, "HSE06": 0.25}, {"member": "4.0 per nm², or 2 for each (1×1) cell of the unreconstructed face", "note": "Bonds cut: none. It had 3 of its 3 ligands already.", "r²SCAN+rVV10": 0.42, "RPBE": 0.07, "rev-vdW-DF2": 0.38, "HSE06": 0.22}, {"member": "5.3 per nm², or 8/3 for each (1×1) cell of the unreconstructed face", "note": "Bonds cut: none. It had 3 of its 3 ligands already.", "r²SCAN+rVV10": 0.51, "RPBE": 0.16, "rev-vdW-DF2": 0.47, "HSE06": 0.31}], "agreement": {"margin": 0.03, "all methods": {"on_each_member's_sign": {"agree": 4, "disagree": 0, "too_close_to_tell": 1}, "on_each_pair's_order": {"agree": 6, "disagree": 0, "too_close_to_tell": 4}}, "RPBE against r²SCAN+rVV10": {"on_each_member's_sign": {"agree": 4, "disagree": 0, "too_close_to_tell": 1}, "on_each_pair's_order": {"agree": 6, "disagree": 0, "too_close_to_tell": 4}, "mean_difference": -0.376, "mean_absolute_difference_as_percent_of_the_mean_size": 83.9, "mean_absolute_difference_in_changes_between_members_as_percent_of_their_mean_size": 55.2}, "rev-vdW-DF2 against r²SCAN+rVV10": {"on_each_member's_sign": {"agree": 5, "disagree": 0}, "on_each_pair's_order": {"agree": 6, "disagree": 0, "too_close_to_tell": 4}, "mean_difference": -0.046, "mean_absolute_difference_as_percent_of_the_mean_size": 10.3, "mean_absolute_difference_in_changes_between_members_as_percent_of_their_mean_size": 17.2}, "HSE06 against r²SCAN+rVV10": {"on_each_member's_sign": {"agree": 5, "disagree": 0}, "on_each_pair's_order": {"agree": 6, "disagree": 0, "too_close_to_tell": 4}, "mean_difference": -0.206, "mean_absolute_difference_as_percent_of_the_mean_size": 46.0, "mean_absolute_difference_in_changes_between_members_as_percent_of_their_mean_size": 17.2}}}, {"quantity": "the energy to take off SiF₄(g), in eV", "methods_and_checks": ["r²SCAN+rVV10. Each value is one local removal from the lowest structure that a search found, with ligands from within 5 Å. What stays behind was only relaxed, so a value is an upper bound, and can jump by several eV between members with the atom that was within reach and how well its hole heals. All the methods share those structures, so their agreement doesn't make such a jump a trend in etching. None has been checked against a measurement. RPBE, rev-vdW-DF2 and HSE06 are single points on the r²SCAN+rVV10 structures and lattice, and of those only rev-vdW-DF2 has dispersion. The cell keeps the untreated lattice, so a modified layer can be strained. Energies have no zero-point, thermal or spin–orbit terms, and none is a barrier."], "members": [{"member": "4.0 per nm², or 2 for each (1×1) cell of the unreconstructed face", "note": "Bonds cut: 4 Si–N and 4 Si–F. It had none of its 4 ligands, and took 4 from other atoms. With the rest in its lowest known form it would be 6.65 eV in r²SCAN+rVV10.", "r²SCAN+rVV10": 11.11, "RPBE": 8.92, "rev-vdW-DF2": 10.2, "HSE06": 10.58}, {"member": "5.3 per nm², or 8/3 for each (1×1) cell of the unreconstructed face", "note": "Bonds cut: 3 Si–N and 1 Si–F. It had 1 of its 4 ligands, and took 3 from other atoms.", "r²SCAN+rVV10": 5.0, "RPBE": 3.51, "rev-vdW-DF2": 4.77, "HSE06": 4.42}], "agreement": {"margin": 0.03, "all methods": {"on_each_member's_sign": {"agree": 2, "disagree": 0}, "on_each_pair's_order": {"agree": 1, "disagree": 0}}, "RPBE against r²SCAN+rVV10": {"on_each_member's_sign": {"agree": 2, "disagree": 0}, "on_each_pair's_order": {"agree": 1, "disagree": 0}, "mean_difference": -1.84, "mean_absolute_difference_as_percent_of_the_mean_size": 22.8, "mean_absolute_difference_in_changes_between_members_as_percent_of_their_mean_size": 11.5}, "rev-vdW-DF2 against r²SCAN+rVV10": {"on_each_member's_sign": {"agree": 2, "disagree": 0}, "on_each_pair's_order": {"agree": 1, "disagree": 0}, "mean_difference": -0.57, "mean_absolute_difference_as_percent_of_the_mean_size": 7.1, "mean_absolute_difference_in_changes_between_members_as_percent_of_their_mean_size": 11.1}, "HSE06 against r²SCAN+rVV10": {"on_each_member's_sign": {"agree": 2, "disagree": 0}, "on_each_pair's_order": {"agree": 1, "disagree": 0}, "mean_difference": -0.555, "mean_absolute_difference_as_percent_of_the_mean_size": 6.9, "mean_absolute_difference_in_changes_between_members_as_percent_of_their_mean_size": 0.8}}}]}